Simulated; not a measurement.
{"reaction": "ScCl3 + SiH2I2 → ScCl2I + SiH2ClI", "what": "Exchange of ligands in the gas: Cl on Sc changes places with I on the Si of SiH2I2.", "about": "One reaction of two uncharged molecules in the gas. The first is a precursor for atomic layer or chemical vapour deposition, a fragment of one or the product of its earlier exchanges, and the other a co-reactant, etchant, by-product or radical that it may meet. Such reactions run where doses overlap, and are only analogues of those on a surface. The reaction was listed by rule, so the same pair may react faster in another way, and its molecules may never have been made. Each is taken as a monomer, though some, such as BH3 and many of Al's, dimerise. Formulas show which atoms are joined, and no multiple bonds.", "method": {"program": "PySCF 2.15.1, in Gaussian basis sets with density fitting. Elements beyond Kr have scalar-relativistic core potentials, and lighter ones no relativity.", "search": "The learned potential OrbMol-v2 searched each molecule's shapes, conformers and spins. It sought the path from random guesses with the bonds half made, and by drawing the free molecules together, and followed each saddle down on both sides. Isomers of one complex are taken to interconvert freely.", "structures": "The lowest few forms of each molecule and the lowest path's saddles were relaxed in ωB97X-D3(BJ), in def2-TZVP with def2-SVP on C and H. So were that path's intermediates, and the reactants' complex and the deepest one where the potential binds them by over 34 kJ/mol, in one whole spin. That functional also gave the harmonic vibrations (by finite differences), the dipoles, the Mayer bond orders and the Hirshfeld charges, whose free atoms are spherical, spin-restricted Hartree–Fock ones.", "energies": "Single points on those structures in def2-TZVPD, with no counterpoise correction. ωB97M-V is the main method, and each molecule has the spin that is lowest in it. Open shells are unrestricted, and so is a singlet saddle, pair's complex or molecule with a partly filled d shell, where ωB97X-D3(BJ) finds that lower. Those states were tested for stability only in that functional, from which the others start. The d⁰ molecules of Cr, Ru and Os were tested too, unless a doubt says otherwise, but are taken as open shells only where all four functionals prefer that by 8 kJ/mol or more, since exact exchange favours it. Other singlet molecules are restricted and untested. r²SCAN has no exact exchange, and usually puts barriers too low. Spin–orbit coupling is left out, but for the levels of free O, OH and halogen atoms, which are from separate first-order PBE0 runs in our DFT code.", "CCSD(T)": "On restricted Hartree–Fock orbitals with a frozen core, in def2-TZVPP, plus MP2's change on going to def2-QZVPP. It isn't extrapolated to a complete basis. Transition metals' outer s and p shells, and the d shells of Ga to Br and In to I, are correlated in these valence bases with no counterpoise correction, which overbinds their saddles and complexes (by up to 26 kJ/mol, or 39%, in a few tests in MP2).", "thermal_terms": "Ideal gases at 1 bar, of rigid rotors with unscaled harmonic vibrations, each in one conformer. The entropy of modes under about 100 cm⁻¹ is damped by Grimme's formula. All the methods share these terms.", "rates": "Transition-state theory from the free reactants over each saddle, with Eckart's tunnelling. That is in series with their meeting, as hard spheres 5 Å across, and with the products' parting, by detailed balance with such a meeting (or for a single product, with its falling apart at kT/h). They're forward rates, in the limit of high pressure, with any complex in a steady state. An error of 10 kJ/mol changes one eightfold at 300 °C. The shared entropies' error can be tenfold too, and isn't in the spread."}, "known_errors": ["Against measurements on small molecules, ωB97M-V missed three of our five marks. Its reaction enthalpies are off by 7 kJ/mol on average (8%) in 27 cases with no transition metal, which passed, and by 20 (24%) in 14 with one, which missed. Its 16 rates of abstraction are off threefold on average, which passed. Its 12 other rates are off twentyfold, and their changes between like cases by 106%, which missed. The worst are its only two of transition metals: Ti(NMe2)4 with NH3 is ten million times too slow, for no known reason, and Fe(CO)4 with H2, which changes spin, 20,000 times too fast. Its 20 activation energies are off by 7 kJ/mol (42%), which missed. In that order CCSD(T), which lacks that Ti case, is off by 6%, 16%, elevenfold, eightfold and 21%. Four more cases have no calculated rate. Nearly all the rates are of silanes and germanes, and none is of Mo, W, Ru, Rh or Ir, nor of an exchange between centres, a silylation, an addition to an oxo or a transfer of O.", "In 47 random cases with a rate, most of them small, a separate search from other random starts gave one over ten times higher in 1 (2%), by 300,000 times, and over ten times lower in 2.", "DFT refines only the potential's lowest saddle for a stage, unless that fails. "], "molecules": {"ScCl3": {"spin": "singlet", "reacting_bonds": ["Sc–Cl 2.27 Å, order 1.09"], "charges_e": ["Sc +0.70"], "dipole_D": 0.01, "symmetry_number": 6}, "SiH2I2": {"spin": "singlet", "reacting_bonds": ["Si–I 2.41 Å, order 1.18"], "charges_e": ["Si +0.24"], "dipole_D": 0.84, "symmetry_number": 2}, "ScCl2I": {"spin": "singlet", "reacting_bonds": ["Sc–I 2.61 Å, order 1.16"], "charges_e": ["Sc +0.62"], "dipole_D": 0.21, "symmetry_number": 2}, "SiH2ClI": {"spin": "singlet", "reacting_bonds": ["Si–Cl 2.04 Å, order 1.18"], "charges_e": ["Si +0.30"], "dipole_D": 1.06, "symmetry_number": 1}}, "reaction_enthalpy_at_298_K_kJ_mol": {"ωB97M-V": -2.1, "PW6B95-D3(BJ)": -1.8, "PBE0-D3(BJ)": -0.7, "r²SCAN-D4": -2.8, "CCSD(T)": -2.3, "range": "2.1 kJ/mol, of values near zero", "signs": "too near zero to tell"}, "of_which_zero_point_kJ_mol": 1.0, "reaction_entropy_at_298_K_J_mol_K": 13.2, "ωB97M-V_reaction_free_energy_at_1_bar_kJ_mol": {"100 °C": -7.0, "200 °C": -8.3, "300 °C": -9.6, "400 °C": -10.8}, "paths": [{"whole_spin": "singlet", "tries": 192, "path": "The lowest found. A lower one may exist.", "stages": [{"saddle_between": "the reactants' complex and the products' complex, by descents in DFT", "imaginary_mode_cm-1": "139i", "enthalpy_over_the_free_reactants_at_298_K_kJ_mol": {"ωB97M-V": 13.2, "PW6B95-D3(BJ)": 3.3, "PBE0-D3(BJ)": 2.8, "r²SCAN-D4": 7.9, "CCSD(T)": 7.5, "range": "10.4 kJ/mol, of values near zero", "signs": "agree"}, "of_which_zero_point_kJ_mol": 3.2, "entropy_at_298_K_J_mol_K": -171.4, "parting": ["Sc–Cl 2.44 Å, order 0.60", "Si–I 2.78 Å, order 0.59"], "forming": ["Sc–I 2.73 Å, order 0.72", "Si–Cl 2.37 Å, order 0.61"], "charge_on_the_first_reactants_atoms_e": -0.1, "structure_Å": "Sc 0.00 0.00 0.00; Cl 0.28 0.41 2.21; Cl -2.04 0.36 -0.92; Cl 1.86 0.97 -1.24; I 4.73 -2.61 -1.39; Si 3.44 -0.68 -0.63; H 4.36 0.34 -1.18; H 3.33 -0.60 0.83; I 1.21 -2.34 -0.71"}], "lowest_complexes_found": [{"what": "the reactants' complex", "enthalpy_over_the_free_reactants_at_298_K_kJ_mol": {"ωB97M-V": -68.0, "PW6B95-D3(BJ)": -72.4, "PBE0-D3(BJ)": -71.1, "r²SCAN-D4": -66.4, "range": "6.0 kJ/mol, 9% of their mean size", "signs": "agree"}, "entropy_at_298_K_J_mol_K": -154.5, "parting": ["Sc–Cl 2.30 Å, order 0.98", "Si–I 2.47 Å, order 0.96"], "forming": ["Sc–I 2.86 Å, order 0.49", "Si–Cl 3.39 Å, order 0.06"], "charge_on_the_first_reactants_atoms_e": -0.32}, {"what": "the products' complex", "enthalpy_over_the_free_reactants_at_298_K_kJ_mol": {"ωB97M-V": -69.9, "PW6B95-D3(BJ)": -72.6, "PBE0-D3(BJ)": -70.8, "r²SCAN-D4": -68.5, "range": "4.1 kJ/mol, 6% of their mean size", "signs": "agree"}, "entropy_at_298_K_J_mol_K": -156.2, "parting": ["Sc–Cl 2.57 Å, order 0.42", "Si–I 3.68 Å, order 0.07"], "forming": ["Sc–I 2.64 Å, order 1.04", "Si–Cl 2.12 Å, order 0.89"], "charge_on_the_first_reactants_atoms_e": -0.05}]}], "rates": {"°C": [100, 200, 300, 400], "log10_rate_constant_cm3_per_molecule_and_s": {"ωB97M-V": [-17.3, -16.8, -16.5, -16.3], "PW6B95-D3(BJ)": [-15.9, -15.7, -15.6, -15.5], "PBE0-D3(BJ)": [-15.9, -15.7, -15.6, -15.5], "r²SCAN-D4": [-16.6, -16.3, -16.0, -15.8], "CCSD(T)": [-16.5, -16.2, -16.0, -15.8], "range": [1.4, 1.1, 0.9, 0.8]}, "ωB97M-V_log10_chance_per_collision": [-7.7, -7.2, -6.9, -6.7], "ωB97M-V_limited_at_300_°C_by": "a saddle", "ωB97M-V_tunnelling_factor_at_the_highest_saddle": [1.0, 1.0, 1.0, 1.0]}, "run_times": ["search over shapes, conformers and spins, with the learned potential OrbMol-v2, 4 runs (4 to 5 atoms): 12 to 13 s each on 4 vCPUs (AMD EPYC).", "ωB97X-D3(BJ) relaxations and vibrations, and single points in four functionals, in PySCF, 2 runs (4 atoms): 77 to 85 s each on 8 vCPUs (AMD EPYC).", "ωB97X-D3(BJ) relaxations and vibrations, and single points in four functionals, in PySCF, 2 runs (5 atoms): 95 to 118 s each on 4 vCPUs (AMD EPYC).", "search for a reaction's path, with the learned potential OrbMol-v2, 2 runs (9 atoms): 152 to 338 s each on 16 vCPUs (AMD EPYC).", "ωB97X-D3(BJ) saddle search and vibrations, and single points in four functionals, in PySCF (9 atoms): 1,789 s on 16 vCPUs (AMD EPYC).", "ωB97X-D3(BJ) relaxation of a complex, its vibrations, and single points in four functionals, in PySCF, 2 runs (9 atoms): 785 to 826 s each on 16 vCPUs (AMD EPYC).", "CCSD(T) in a triple-zeta basis, and MP2 in that and a quadruple-zeta one, in PySCF (9 atoms): 4,058 s on 32 vCPUs (AMD EPYC).", "CCSD(T) in a triple-zeta basis, and MP2 in that and a quadruple-zeta one, in PySCF, 3 runs (4 to 5 atoms): 122 to 220 s each on 8 vCPUs (AMD EPYC, Intel Xeon).", "CCSD(T) in a triple-zeta basis, and MP2 in that and a quadruple-zeta one, in PySCF (5 atoms): 82 s on 4 vCPUs (AMD EPYC)."]}